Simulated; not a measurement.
{"property": "local vibrational modes of a defect", "host": "rock-salt MgO", "formula": "MgO", "defect": "N on a site of O paired with Ti on a site of Mg", "symbol": "N_O–Ti_Mg", "charge": "+1", "space_group_of_the_host": "Fm-3m", "series": ["Local modes of N on a site of O paired with another defect, in rock-salt MgO", "Local modes of N_O–Ti_Mg in rock-salt MgO, by charge", "Local modes of N_O–Ti_Mg(+1) across hosts"], "method": "Every value is calculated by DFT, and not measured, in the plane-wave PAW program VASP 6.6.1, and is in the meta-GGA r²SCAN unless it's under another method's name. The cell has 78 sites, on the lattice of r²SCAN in our DFT code, with one mean-value k-point, a cutoff of 500 eV and the PAW files Mg, N_GW_new, O_GW_new and Ti_sv_GW. Its charge has a uniform background, and its forces no correction for that. Each run began with a rough one in PBEsol, from neutral atoms, whose mismatch in charge can set off a BRMIX warning there. The form and spin that it starts from were the lowest at this charge in HSE06, in a search of many sites, shapes and spins in our DFT code, on an earlier build, in which this charge is stable for some Fermi levels. That leaves out states whose carrier spreads into the host's bands. Such a search misses a lower form in about 4% of cases. r²SCAN relaxed that start, and moved the light atom (N#1) by ±0.02 Å along three axes. The other force constants began as the perfect supercell's in r²SCAN, with guessed springs for new bonds. Those that a local mode needs were then calculated, by further moves along it, until at least 95% of it lay along calculated moves. That analysis is by our own code. To compare methods, the screened hybrid HSE06 and the GGAs PBEsol and RPBE were each set to relax the defect in that cell, and to move it there along the highest of those modes, up to three (only the highest of a degenerate set), allowing for a small change in their shape. All keep that one lattice. Each method's own would change its values. There is no dispersion term, spin–orbit coupling, temperature or zero-point expansion of the lattice.", "lab_check": "For modes of heavier atoms, r²SCAN passed a check against 45 measured lines in semiconductors, with none in an oxide. It found no mode for one. Its harmonic values of the rest were 2.0% off on average and 9% at worst, and its changes between defects in one host were 8% off, with the right sign in 269 of the 270 that were over 3%. HSE06 was about 2% off, and PBEsol and RPBE 3 to 4% too low. Over both H and heavier atoms, 45 isotope shifts were 4.6% off. Most of the measured lines were read in abstracts, reviews and tables, and no mode in a gap of the host's bands was among them.", "known_error": "In 95 defects in oxides, nitrides and other crystals with wide gaps, a cell of about twice this size changed local modes by 0.5% on average and 2.6% at most, but for one that relaxed otherwise. A 2×2×2 k-mesh changed those of about 120 defects by 0.2% on average and 3% at most. Harder PAW files at 950 eV changed 115 defects' modes by 0.5% on average and 7% at most. Moving every atom changed three defects' by at most 0.2%. A mode near a band's edge can count as local in one cell and not in another, and one can be missed if it's weakly localised, above all in a gap, or if it lies mostly on a displaced neighbour. Under 1,000 cm⁻¹ HSE06's values, which come from its forces, are now and then rough. ", "definitions": "A local mode here lies outside the perfect crystal's phonon bands (over 1% above their top, or in a gap and 2.5% clear of them), and has at least 30% of its kinetic energy on the light atoms and their neighbours. The defect's other atoms may have modes of their own, which are given apart, and only where they were calculated and lie over 2% above the bands. The point group is that of the atoms within about 3 Å of the defect, to 0.05 Å. Modes that it makes degenerate are given as one, at their mean, since the cell's shape and its k-points can split them, and can lower the point group too. Wavenumbers are harmonic unless they're called anharmonic, and are for each element's commonest isotope. Whether a mode shows in infrared absorption or Raman scattering isn't calculated. A light atom's force constants and own wavenumbers are with every other atom held, along its three principal axes, and aren't lines of a spectrum. Its quartiles are those of the wavenumbers among which its kinetic energy along that axis is shared once all atoms move. Inside the host's bands these are rough, since they rest mostly on the perfect crystal's force constants, and are no sharp lines. A small v is a vacancy.", "structure_in_r²SCAN": {"shape": "One N lies on a 6-fold site of O, with 1 Ti at 1.81 Å and 5 Mg at 2.15 to 2.23 Å. One Ti lies on a 6-fold site of Mg, with 1 N at 1.81 Å and 5 O at 2.04 to 2.26 Å. Those two atoms are 1.81 Å apart.", "point_group": "C4v", "atoms_Å": {"N#1": "0.000 0.000 0.000", "Ti#2": "-1.808 0.000 0.000", "Mg#3": "0.157 -2.142 0.000", "Mg#4": "0.157 0.000 -2.144", "Mg#5": "0.156 2.143 0.000", "Mg#6": "0.157 0.000 2.144", "Mg#7": "2.228 -0.003 0.000"}, "largest_force_left_eV/Å": 0.01}, "electrons_in_r²SCAN": {"net_spin_μB": 0, "least_gap_within_one_spin_at_the_k_point_eV": 3.8, "energies_of_other_net_spins_above_it_unrelaxed_eV": {"2 μB": 3.86}}, "top_of_the_host's_phonon_bands_in_r²SCAN": "703 cm⁻¹, from the force constants of a perfect cell of 160 sites. Those lack the long-range field of the longest longitudinal optical waves, which may lie higher, or in a gap. Without that field a gap among the optical bands can also close, and a mode in it then isn't listed.", "local_modes": [{"r²SCAN_wavenumber_cm⁻¹": 831, "degeneracy": 1, "lies": "18% above the host's phonon bands", "motion": "It mainly stretches Ti#2–N#1.", "shares_of_its_kinetic_energy": {"N#1": 0.74, "Ti#2": 0.14}, "moves_for_a_longest_of_1": {"N#1": "1.00 0.00 0.00", "Ti#2": "-0.23 0.00 0.00", "Mg#3": "-0.04 -0.03 0.00", "Mg#4": "-0.04 0.00 -0.03", "Mg#5": "-0.04 0.03 0.00", "Mg#6": "-0.04 0.00 0.03"}, "changes_of_bonds_with_those_moves": {"N#1–Ti#2": 1.23, "N#1–Mg#7": -0.98}, "direction_of_N#1's_move": "0° from a ⟨100⟩ direction", "isotopes_in_r²SCAN": [{"change": "¹⁵N in place of ¹⁴N at N#1", "wavenumber_cm⁻¹": 811, "shift_cm⁻¹": -20.5}, {"change": "⁴⁶Ti in place of ⁴⁸Ti at Ti#2", "wavenumber_cm⁻¹": 834, "shift_cm⁻¹": 2.5}], "by_method_cm⁻¹": {"r²SCAN": 831, "HSE06": 848, "PBEsol": 809, "RPBE": 812}, "methods'_range_as_%_of_their_mean": 4.8}], "light_atoms_in_r²SCAN": [{"atom": "N#1", "neighbours_Å": {"Ti#2": 1.808, "Mg#3": 2.147, "Mg#5": 2.149, "Mg#4": 2.15, "Mg#6": 2.15, "Mg#7": 2.228}, "principal_axes": [{"axis": "-1.00 0.00 0.00", "force_constant_eV/Å²": 28.6, "own_wavenumber_cm⁻¹": 746, "quartiles_cm⁻¹": [620, 830, 830]}, {"axis": "0.00 1.00 0.05", "force_constant_eV/Å²": 14.9, "own_wavenumber_cm⁻¹": 537, "quartiles_cm⁻¹": [460, 550, 590]}, {"axis": "0.00 -0.05 1.00", "force_constant_eV/Å²": 14.8, "own_wavenumber_cm⁻¹": 536, "quartiles_cm⁻¹": [470, 580, 600]}]}], "bonds_by_method_Å": {"N#1–Ti#2": {"r²SCAN": 1.808, "HSE06": 1.795, "PBEsol": 1.813, "RPBE": 1.816}}, "host_crystal": {"primitive_cell_Å": ["2.1019 -2.1019 0.0000", "-2.1019 0.0000 -2.1019", "2.1019 2.1019 0.0000"], "supercell_matrices": {"78 sites": [[-1, 3, 1], [1, 3, 4], [4, 3, 2]]}}, "run_times": ["r²SCAN relaxation, force constants and local modes, in VASP, in the small cell (78 atoms): 956 s on 16 vCPUs (AMD EPYC).", "HSE06 relaxation and displacements, in VASP, in the small cell (78 atoms): 743 s on 32 vCPUs (Intel Xeon).", "PBEsol relaxation and displacements, in VASP, in the small cell (78 atoms): 168 s on 16 vCPUs (AMD EPYC).", "RPBE relaxation and displacements, in VASP, in the small cell (78 atoms): 152 s on 16 vCPUs (Intel Xeon).", "r²SCAN single point at another spin, in VASP, in the small cell (78 atoms): 194 s on 16 vCPUs (AMD EPYC)."]}